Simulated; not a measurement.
{"formula": "CaIn3", "space_group": "P6_3/mmc", "property": "Bader charges", "method": {"name": "r²SCAN, with Bader's analysis of the density", "program": "our DFT code", "known_error": "In our tests on over 100 crystals, our DFT code's and VASP's mean charges of an element differed by 0.01 e in the median, and by about 0.3 e at most, in perchlorates, where our DFT code's match a calculation with all the electrons."}, "notes": ["A Bader charge is not an oxidation state: in a salt it's usually smaller, and in an alloy it also counts how the atoms share the space.", "Our own script averages the atoms' charges, and gives any maximum of the density on a bond between two like atoms of a non-metal or metalloid to those atoms.", "Electrons between the atoms, as in an electride, count as an atom's unless the density has a maximum there."], "values": {"mean_charges_e": {"Ca": 1.32, "In": -0.44}, "mean_basin_volumes_Å3": {"Ca": 14.9, "In": 29.6}}, "structure": {"cell": {"a": 6.756, "c": 5.244}, "sites": [["Ca", "2c", "1/3", "2/3", 0.25], ["In", "6h", 0.8408, 0.6816, 0.25]], "relaxed_in": "r²SCAN", "starting_structure": "a guess, made by putting other elements into another crystal's structure, and relaxing or resizing it with learned potentials"}, "ground_state": {"method": "r²SCAN", "program": "our DFT code", "energy_above_hull_meV_per_atom": 46, "magnetic_order": "none"}, "notes_on_the_results": {"notes": ["The remaining notes are on the crystal's structure and ground state.", "Another structure of this formula, one built by analogy with a form of EuIn₃, in space group Pm-3m, lies 17 meV per atom below the crystal."]}, "run_times": {"this_property": ["Our DFT code, r²SCAN single point with Bader charges (8 atoms, 640 k-points): 16 s on 4 vCPUs (AMD EPYC)."]}}